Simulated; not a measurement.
{"property": "local vibrational modes of a defect", "host": "monoclinic HfO₂", "formula": "HfO2", "defect": "Si on a site of Hf paired with a vacancy of O", "symbol": "Si_Hf–v_O", "charge": "0", "space_group_of_the_host": "P2_1/c", "series": ["Local modes of Si on a site of Hf paired with another defect, in monoclinic HfO₂", "Local modes of Si_Hf–v_O in monoclinic HfO₂, by charge", "Local modes of Si_Hf–v_O(0) across hosts"], "method": "Every value is calculated by DFT, and not measured, in the plane-wave PAW program VASP 6.6.1, and is in the meta-GGA r²SCAN unless it's under another method's name. The cell has 96 sites, on the lattice of r²SCAN in our DFT code, with one mean-value k-point, a cutoff of 500 eV and the PAW files Hf_sv_GW, O_GW_new and Si. Each run began with a rough one in PBEsol. The form and spin that it starts from were the lowest at this charge in HSE06, in a search of many sites, shapes and spins in our DFT code, on an earlier build, in which this charge is stable for some Fermi levels. That leaves out states whose carrier spreads into the host's bands. Such a search misses a lower form in about 4% of cases. r²SCAN relaxed that start, and moved the light atom (Si#1) by ±0.02 Å along three axes. The other force constants began as the perfect supercell's in r²SCAN, with guessed springs for new bonds. Those that a local mode needs were then calculated, by further moves along it, until at least 95% of it lay along calculated moves. That analysis is by our own code. To compare methods, the screened hybrid HSE06 and the GGAs PBEsol and RPBE were each set to relax the defect in that cell, and to move one light atom there along its stiffest axis. All keep that one lattice. Each method's own would change its values. There is no dispersion term, spin–orbit coupling, temperature or zero-point expansion of the lattice.", "lab_check": "For modes of heavier atoms, r²SCAN passed a check against 45 measured lines in semiconductors, with none in an oxide. It found no mode for one. Its harmonic values of the rest were 2.0% off on average and 9% at worst, and its changes between defects in one host were 8% off, with the right sign in 269 of the 270 that were over 3%. HSE06 was about 2% off, and PBEsol and RPBE 3 to 4% too low. Over both H and heavier atoms, 45 isotope shifts were 4.6% off. Most of the measured lines were read in abstracts, reviews and tables, and no mode in a gap of the host's bands was among them.", "known_error": "In 95 defects in oxides, nitrides and other crystals with wide gaps, a cell of about twice this size changed local modes by 0.5% on average and 2.6% at most, but for one that relaxed otherwise. A 2×2×2 k-mesh changed those of about 120 defects by 0.2% on average and 3% at most. Harder PAW files at 950 eV changed 115 defects' modes by 0.5% on average and 7% at most. Moving every atom changed three defects' by at most 0.2%. A mode near a band's edge can count as local in one cell and not in another, and one can be missed if it's weakly localised, above all in a gap, or if it lies mostly on a displaced neighbour. Under 1,000 cm⁻¹ HSE06's values, which come from its forces, are now and then rough. ", "definitions": "A local mode here lies outside the perfect crystal's phonon bands (over 1% above their top, or in a gap and 2.5% clear of them), and has at least 30% of its kinetic energy on the light atoms and their neighbours. The defect's other atoms may have modes of their own, which are given apart, and only where they were calculated and lie over 2% above the bands. The point group is that of the atoms within about 3 Å of the defect, to 0.05 Å. Modes that it makes degenerate are given as one, at their mean, since the cell's shape and its k-points can split them, and can lower the point group too. Wavenumbers are harmonic unless they're called anharmonic, and are for each element's commonest isotope. Whether a mode shows in infrared absorption or Raman scattering isn't calculated. A light atom's force constants and own wavenumbers are with every other atom held, along its three principal axes, and aren't lines of a spectrum. Its quartiles are those of the wavenumbers among which its kinetic energy along that axis is shared once all atoms move. Inside the host's bands these are rough, since they rest mostly on the perfect crystal's force constants, and are no sharp lines. A small v is a vacancy.", "structure_in_r²SCAN": {"shape": "One Si lies 0.65 Å from a 7-fold site of Hf, with 3 O at 1.70 to 1.83 Å. A 3-fold site of O is empty, 1.91 Å from the Si.", "point_group": "C1", "atoms_Å": {"Si#1": "0.000 0.000 0.000", "O#2": "0.645 1.217 -0.995", "O#3": "0.509 0.539 1.559", "O#4": "-1.627 0.686 0.464"}, "largest_force_left_eV/Å": 0.008}, "electrons_in_r²SCAN": {"net_spin_μB": 0, "least_gap_within_one_spin_at_the_k_point_eV": 2.72, "energies_of_other_net_spins_above_it_unrelaxed_eV": {"2 μB": 2.08}}, "top_of_the_host's_phonon_bands_in_r²SCAN": "820 cm⁻¹, from the force constants of a perfect cell of 144 sites. Those lack the long-range field of the longest longitudinal optical waves, which may lie higher, or in a gap. Without that field a gap among the optical bands can also close, and a mode in it then isn't listed.", "local_modes": "In r²SCAN none was found about Si#1, whose motion is shared among the host's own modes, or only weakly localised.", "light_atoms_in_r²SCAN": [{"atom": "Si#1", "neighbours_Å": {"O#2": 1.699, "O#3": 1.727, "O#4": 1.826}, "principal_axes": [{"axis": "-0.18 -0.50 0.85", "force_constant_eV/Å²": 24.6, "own_wavenumber_cm⁻¹": 489, "quartiles_cm⁻¹": [300, 370, 650]}, {"axis": "0.08 0.85 0.52", "force_constant_eV/Å²": 19.3, "own_wavenumber_cm⁻¹": 433, "quartiles_cm⁻¹": [280, 370, 430]}, {"axis": "0.98 -0.16 0.11", "force_constant_eV/Å²": 14.8, "own_wavenumber_cm⁻¹": 379, "quartiles_cm⁻¹": [270, 350, 470]}]}], "own_wavenumber_of_Si#1_along_its_stiffest_axis": {"by_method_cm⁻¹": {"r²SCAN": 489, "HSE06": 493, "PBEsol": 456, "RPBE": 450}, "methods'_range_as_%_of_their_mean": 8.9}, "bonds_by_method_Å": {"mean from Si#1 to O#2 and O#3": {"r²SCAN": 1.713, "HSE06": 1.711, "PBEsol": 1.734, "RPBE": 1.738}}, "host_crystal": {"primitive_cell_Å": ["5.1136 0.0000 -0.0068", "0.0000 5.1816 0.0000", "-0.8647 0.0000 5.2237"], "supercell_matrices": {"96 sites": [[0, 0, -2], [2, 0, 1], [-1, -2, 0]]}}, "run_times": ["r²SCAN relaxation, force constants and local modes, in VASP, in the small cell (95 atoms): 3,883 s on 16 vCPUs (AMD EPYC).", "HSE06 relaxation and displacements, in VASP, in the small cell (95 atoms): 4,033 s on 32 vCPUs (AMD EPYC).", "PBEsol relaxation and displacements, in VASP, in the small cell (95 atoms): 1,282 s on 16 vCPUs (Intel Xeon).", "RPBE relaxation and displacements, in VASP, in the small cell (95 atoms): 1,107 s on 16 vCPUs (AMD EPYC).", "r²SCAN single point at another spin, in VASP, in the small cell (95 atoms): 194 s on 32 vCPUs (AMD EPYC)."]}